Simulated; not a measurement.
{"series": "Reactions of TiCl4 in the gas: insertion at Ti–Cl", "what_changes": "the other molecule", "about": "These values are gathered from the members' own records, and the series may have further members that aren't given here. A pair of members is compared in the methods that have both. The methods disagree on it if two put it in opposite orders, each by more than any stated margin, and it's otherwise too close to tell if one is within that margin. Signs are counted likewise. A percentage is null where the mean size is within the margin. Agreement between methods doesn't show that they're right.", "quantities": [{"quantity": "the reaction's enthalpy at 298 K, in kJ/mol", "methods_and_checks": ["Single points in def2-TZVPD in PySCF, on ωB97X-D3(BJ) structures (or in a few cases ωB97X-V's) that the learned potential OrbMol-v2 proposed, with harmonic thermal terms. Each is one reaction of free molecules in the gas, which was listed by rule, and the pair may react faster in another way. Against measurements on small molecules, ωB97M-V missed three of our five marks. Its reaction enthalpies are off by 7 kJ/mol on average (8%) in 27 cases with no transition metal, which passed, and by 20 (24%) in 14 with one, which missed. Its 16 rates of abstraction are off threefold on average, which passed. Its 12 other rates are off twentyfold, and their changes between like cases by 106%, which missed. The worst are its only two of transition metals: Ti(NMe2)4 with NH3 is ten million times too slow, for no known reason, and Fe(CO)4 with H2, which changes spin, 20,000 times too fast. Its 20 activation energies are off by 7 kJ/mol (42%), which missed. In that order CCSD(T), which lacks that Ti case, is off by 6%, 16%, elevenfold, eightfold and 21%. Four more cases have no calculated rate. Nearly all the rates are of silanes and germanes, and none is of Mo, W, Ru, Rh or Ir, nor of an exchange between centres, a silylation, an addition to an oxo or a transfer of O."], "members": [{"member": "TiCl4 + GeH2 → Ti(GeH2Cl)Cl3", "note": "Its own record has doubts.", "ωB97M-V": -93.0, "PW6B95-D3(BJ)": -98.8, "PBE0-D3(BJ)": -106.8, "r²SCAN-D4": -103.2}, {"member": "TiCl4 + SiCl2 → Ti(SiCl3)Cl3", "note": "Its own record has doubts.", "ωB97M-V": -78.6, "PW6B95-D3(BJ)": -78.0, "PBE0-D3(BJ)": -90.4, "r²SCAN-D4": -78.7}, {"member": "TiCl4 + SiF2 → Ti(SiClF2)Cl3", "ωB97M-V": -64.7, "PW6B95-D3(BJ)": -65.8, "PBE0-D3(BJ)": -77.8, "r²SCAN-D4": -72.5}, {"member": "TiCl4 + SiH2 → Ti(SiH2Cl)Cl3", "note": "Its own record has doubts.", "ωB97M-V": -163.3, "PW6B95-D3(BJ)": -165.5, "PBE0-D3(BJ)": -174.0, "r²SCAN-D4": -164.3}, {"member": "TiCl4 + SiHCl → Ti(SiHCl2)Cl3", "note": "Its own record has doubts.", "ωB97M-V": -127.4, "PW6B95-D3(BJ)": -127.7, "PBE0-D3(BJ)": -138.1, "r²SCAN-D4": -127.7}], "agreement": {"margin": 4.0, "all methods": {"on_each_member's_sign": {"agree": 5, "disagree": 0}, "on_each_pair's_order": {"agree": 10, "disagree": 0}}, "PW6B95-D3(BJ) against ωB97M-V": {"on_each_member's_sign": {"agree": 5, "disagree": 0}, "on_each_pair's_order": {"agree": 10, "disagree": 0}, "mean_difference": -1.76, "mean_absolute_difference_as_percent_of_the_mean_size": 1.9, "mean_absolute_difference_in_changes_between_members_as_percent_of_their_mean_size": 6.0}, "PBE0-D3(BJ) against ωB97M-V": {"on_each_member's_sign": {"agree": 5, "disagree": 0}, "on_each_pair's_order": {"agree": 10, "disagree": 0}, "mean_difference": -12.0, "mean_absolute_difference_as_percent_of_the_mean_size": 11.4, "mean_absolute_difference_in_changes_between_members_as_percent_of_their_mean_size": 3.5}, "r²SCAN-D4 against ωB97M-V": {"on_each_member's_sign": {"agree": 5, "disagree": 0}, "on_each_pair's_order": {"agree": 10, "disagree": 0}, "mean_difference": -3.88, "mean_absolute_difference_as_percent_of_the_mean_size": 3.7, "mean_absolute_difference_in_changes_between_members_as_percent_of_their_mean_size": 11.3}}}]}